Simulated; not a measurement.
{"material": "amorphous Si₁₆Ge₁₃Se₇₁", "family": "chalcogenide glasses", "design": {"Ge": 13, "As": 0, "Sb": 0, "Si": 16, "Ga": 0, "chalcogens": {"Se": 100}}, "nominal_atomic_percent": {"Si": 16, "Ge": 13, "Se": 71.0}, "method": "One small cell of this glass, which a learned potential quenched from the melt. r²SCAN-D3 in the DFT code relaxed the atoms without spin, in a cell whose volume the potential had set, and HSE06 was run on the result. A gap lies between a cell's highest filled and lowest empty levels at Γ. The gap without tail states leaves about four orbitals per hundred atoms out of each band. The formation energy is from the elements' crystals, with no correction. The quench is many orders of magnitude faster than any real melt's, and the glass has no hydrogen or pores, so a deposited film may be denser or lighter. This composition may crystallise or unmix when it is really melted. In tests r²SCAN-D3 lowered the potential's resting cells by 20 to 75 meV/atom, so the potential's structures are approximate.", "check_against_measurements": "None of these values has been checked against measurements.", "atoms_in_the_cell": {"Ge": 10, "Se": 57, "Si": 13}, "shows_crystalline_order": false, "formation_energy_ev_per_atom": -0.256, "r2scan_gap_ev": 0.84, "r2scan_gap_without_tail_states_ev": 1.793, "hse06_gap_ev": 1.387, "hse06_gap_without_tail_states_ev": 2.381, "relaxation": {"converged": true, "steps": 19, "energy_change_ev": -1.866, "largest_force_left_ev_per_angstrom": 0.036}, "structure_from_the_learned_potential": {"cubic_cell_side_angstrom": 13.966, "positions_angstrom": {"Ge": [[2.566, 5.657, 10.807], [1.493, 6.832, 0.265], [6.036, 2.311, 9.416], [7.949, 4.558, 8.686], [13.487, 10.277, 4.372], [8.283, 8.762, 0.26], [6.983, 8.093, 3.459], [6.597, 13.428, 0.414], [1.391, 0.738, 2.694], [2.599, 8.291, 9.181]], "Se": [[6.207, 0.079, 8.592], [13.315, 1.582, 1.859], [10.229, 2.214, 3.628], [8.117, 0.384, 7.197], [2.599, 5.032, 13.112], [4.838, 12.773, 11.512], [0.777, 6.978, 9.96], [6.529, 2.236, 3.789], [5.096, 11.87, 1.377], [12.373, 13.151, 12.95], [5.335, 1.453, 0.265], [1.645, 9.783, 3.491], [0.04, 13.208, 9.438], [7.256, 5.936, 2.491], [10.562, 8.515, 7.207], [9.177, 9.754, 11.086], [7.103, 12.802, 12.163], [7.132, 7.834, 5.826], [4.37, 7.063, 10.192], [2.46, 10.492, 10.074], [8.705, 6.596, 13.236], [9.895, 10.228, 13.282], [5.99, 3.869, 7.612], [12.53, 8.157, 4.116], [1.758, 13.209, 0.88], [2.966, 2.535, 2.797], [2.683, 3.607, 9.584], [10.664, 11.966, 8.811], [11.934, 6.751, 0.936], [12.075, 4.385, 1.011], [9.865, 4.821, 7.353], [2.865, 8.582, 6.809], [13.374, 7.2, 13.121], [7.746, 6.934, 9.464], [4.793, 10.851, 10.183], [2.764, 8.802, 13.925], [8.663, 9.426, 2.5], [9.584, 5.859, 3.305], [11.92, 0.584, 6.342], [4.773, 8.828, 3.07], [1.569, 6.808, 5.928], [5.063, 5.865, 0.916], [7.453, 10.655, 8.151], [8.496, 13.513, 1.828], [1.403, 6.003, 2.514], [8.08, 3.006, 10.438], [11.39, 1.468, 10.007], [4.641, 13.139, 3.305], [12.465, 12.138, 3.368], [4.244, 2.537, 10.978], [1.415, 13.923, 4.946], [8.539, 3.216, 0.708], [11.228, 6.714, 10.361], [6.093, 9.3, 13.449], [9.275, 11.244, 5.284], [0.593, 1.839, 12.226], [13.58, 11.112, 6.564]], "Si": [[4.727, 8.091, 0.9], [8.925, 12.209, 7.341], [13.306, 13.016, 5.32], [8.336, 1.743, 2.444], [9.917, 6.774, 8.492], [0.027, 0.45, 13.962], [11.986, 13.799, 8.521], [4.876, 1.327, 2.487], [13.089, 0.449, 11.17], [0.812, 7.709, 3.925], [8.561, 9.461, 6.548], [9.255, 7.471, 11.221], [10.132, 3.964, 2.169]]}}, "structure_relaxed_by_dft": {"cubic_cell_side_angstrom": 13.966, "positions_angstrom": {"Ge": [[2.436, 5.573, 11.098], [1.525, 6.822, 0.529], [5.562, 2.264, 9.022], [7.577, 4.502, 8.628], [13.905, 10.152, 4.828], [8.342, 8.825, 0.125], [7.084, 7.985, 3.283], [6.637, 13.395, 0.103], [1.392, 0.651, 2.691], [2.838, 8.21, 9.513]], "Se": [[5.766, 0.291, 7.665], [13.18, 1.328, 2.018], [10.029, 2.084, 3.784], [7.939, 0.451, 6.778], [2.228, 4.822, 13.319], [4.716, 13.228, 11.263], [0.846, 7.102, 10.168], [6.441, 2.282, 3.501], [5.284, 11.723, 1.065], [12.189, 13.207, 12.972], [5.379, 1.442, 0.016], [1.942, 9.818, 3.628], [13.852, 13.163, 9.575], [7.329, 5.876, 2.283], [10.396, 8.566, 7.245], [9.135, 9.621, 10.904], [7.05, 12.897, 11.778], [6.966, 8.062, 5.672], [4.41, 6.824, 10.652], [2.467, 10.351, 10.494], [8.946, 6.628, 13.22], [9.885, 10.267, 13.033], [5.509, 4.186, 7.595], [13.376, 7.884, 5.162], [1.681, 13.079, 0.899], [2.948, 2.462, 2.637], [2.173, 3.79, 9.543], [10.421, 12.173, 8.88], [11.997, 6.77, 1.718], [12.414, 4.4, 1.797], [9.279, 4.835, 7.004], [3.125, 8.822, 7.224], [13.277, 7.334, 13.797], [7.632, 6.955, 9.398], [4.026, 11.855, 9.527], [2.831, 8.702, 13.922], [8.825, 9.344, 2.368], [9.728, 5.816, 3.69], [12.043, 0.582, 6.399], [4.957, 8.852, 2.842], [3.07, 6.894, 5.861], [5.26, 5.808, 0.772], [7.281, 10.755, 8.059], [8.564, 13.627, 1.474], [1.776, 5.99, 2.772], [7.579, 2.802, 10.239], [11.437, 1.66, 9.985], [4.726, 13.063, 2.96], [12.615, 11.818, 3.709], [3.542, 2.021, 10.294], [1.505, 0.007, 4.961], [8.88, 3.378, 0.761], [10.98, 6.23, 10.109], [6.171, 9.246, 13.228], [9.307, 11.316, 5.285], [0.51, 1.782, 12.371], [0.1, 11.284, 6.91]], "Si": [[4.867, 7.994, 0.725], [8.772, 12.319, 7.305], [13.473, 12.965, 5.492], [8.334, 1.784, 2.291], [9.686, 6.682, 8.258], [13.877, 0.326, 0.085], [11.921, 13.871, 8.581], [4.851, 1.266, 2.224], [12.982, 0.515, 11.232], [1.535, 7.672, 4.294], [8.451, 9.571, 6.459], [9.285, 7.349, 11.144], [10.277, 4.005, 2.514]]}}, "run_times": ["a learned potential's quench at 0.5 K/ps in LAMMPS, 4 melts to a run, 4 runs (400 atoms): 4,113 to 4,238 s each on 4 vCPUs (Intel Xeon).", "a learned potential's quench of 6 small cells in LAMMPS (80 atoms): 258 s on 4 vCPUs (AMD EPYC).", "r²SCAN-D3 relaxation, 6 runs (80 to 82 atoms): 198 to 570 s each on 16 vCPUs (AMD EPYC, Intel Xeon).", "r²SCAN-D3 single point, 6 runs (80 to 82 atoms): 10 to 23 s each on 16 vCPUs (AMD EPYC, Intel Xeon).", "HSE06 single point, 6 runs (80 to 82 atoms): 29 to 65 s each on 16 vCPUs (AMD EPYC, Intel Xeon)."]}